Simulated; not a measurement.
{"material": "amorphous Si₈₆Sr₁₄ oxide", "family": "silicate, aluminate and oxynitride glasses", "design": {"Al": 0, "Mg": 0, "Sr": 14, "La": 0, "Y": 0, "Sc": 0, "Ta": 0, "Ti": 0, "nitrogen": 0}, "nominal_atomic_percent": {"Si": 30.07, "Sr": 4.89, "O": 65.03}, "method": "One small cell of this glass, which a learned potential quenched from the melt. r²SCAN in the DFT code relaxed the atoms without spin, in a cell whose volume the potential had set, and HSE06 was run on the result. A gap lies between a cell's highest filled and lowest empty levels at Γ, so tail and defect states count. The formation energy is from the elements' crystals and O₂ and N₂ molecules, with no correction. The quench is many orders of magnitude faster than any real melt's, and the glass has no hydrogen or pores, so a deposited film may be denser or lighter. This composition may crystallise or unmix when it is really melted.", "check_against_measurements": "None of these values has been checked against measurements.", "atoms_in_the_cell": {"O": 52, "Si": 24, "Sr": 4}, "shows_crystalline_order": false, "formation_energy_ev_per_atom": -2.954, "r2scan_gap_ev": 4.754, "hse06_gap_ev": 5.813, "relaxation": {"converged": true, "steps": 8, "energy_change_ev": -0.139, "largest_force_left_ev_per_angstrom": 0.061}, "structure_from_the_learned_potential": {"cubic_cell_side_angstrom": 10.666, "positions_angstrom": {"O": [[7.116, 1.395, 7.859], [2.546, 2.306, 6.464], [6.679, 6.406, 1.24], [8.033, 5.019, 7.548], [1.785, 6.395, 6.765], [5.85, 9.122, 6.544], [6.402, 5.134, 5.336], [9.598, 1.924, 3.299], [9.087, 10.341, 7.92], [5.452, 7.518, 9.769], [10.277, 7.985, 0.886], [9.122, 5.121, 5.193], [6.674, 8.743, 2.413], [3.388, 9.826, 2.472], [10.346, 6.102, 8.225], [4.528, 4.153, 3.546], [10.595, 3.009, 1.02], [0.517, 5.589, 0.938], [7.98, 6.54, 9.592], [5.497, 2.716, 1.528], [1.939, 7.587, 2.086], [7.018, 1.645, 3.397], [0.252, 8.45, 7.347], [6.761, 0.365, 1.064], [3.164, 3.71, 1.185], [8.483, 10.195, 3.015], [9.081, 4.465, 2.659], [9.542, 4.346, 9.788], [2.166, 0.293, 4.703], [3.431, 8.484, 0.112], [0.307, 9.922, 9.532], [4.02, 3.377, 9.199], [1.904, 7.387, 9.21], [10.518, 6.546, 3.252], [7.524, 8.728, 0.143], [4.015, 7.062, 7.964], [8.506, 0.747, 5.447], [3.554, 5.777, 10.325], [1.544, 4.021, 9.784], [0.99, 0.262, 7.148], [3.44, 8.312, 5.707], [9.221, 10.36, 0.716], [3.652, 10.666, 6.903], [3.561, 1.762, 3.013], [5.324, 6.681, 3.509], [9.581, 2.412, 7.412], [1.289, 9.937, 1.141], [7.939, 6.711, 3.509], [3.93, 5.694, 5.588], [7.505, 3.016, 5.936], [8.092, 2.563, 1.182], [4.685, 10.479, 4.568]], "Si": [[10.578, 9.529, 0.4], [3.354, 6.9, 6.512], [7.728, 9.743, 1.538], [0.493, 6.944, 1.803], [8.418, 0.889, 3.854], [3.662, 7.255, 9.618], [4.143, 3.117, 2.332], [9.376, 2.992, 2.119], [6.764, 1.799, 1.802], [3.193, 4.206, 10.263], [2.284, 0.738, 6.291], [6.631, 7.176, 2.688], [4.492, 9.575, 5.932], [7.777, 4.593, 5.996], [8.924, 5.532, 8.798], [8.269, 1.753, 6.739], [0.936, 7.145, 7.968], [6.831, 7.255, 10.531], [0.255, 4.295, 0.059], [2.574, 8.942, 1.401], [9.183, 5.729, 3.664], [10.621, 9.937, 7.926], [3.429, 0.269, 3.639], [5.052, 5.399, 4.456]], "Sr": [[4.919, 2.505, 7.27], [6.848, 9.661, 8.491], [0.855, 3.798, 7.187], [9.028, 1.593, 9.693]]}}, "structure_relaxed_by_dft": {"cubic_cell_side_angstrom": 10.666, "positions_angstrom": {"O": [[7.147, 1.348, 7.849], [2.578, 2.292, 6.482], [6.685, 6.423, 1.263], [8.019, 4.992, 7.56], [1.77, 6.381, 6.765], [5.877, 9.048, 6.447], [6.417, 5.132, 5.348], [9.593, 1.949, 3.325], [9.164, 10.43, 7.871], [5.427, 7.482, 9.781], [10.243, 8.011, 0.922], [9.116, 5.129, 5.193], [6.66, 8.769, 2.413], [3.381, 9.845, 2.427], [10.311, 6.108, 8.204], [4.557, 4.16, 3.58], [10.571, 3.038, 1.038], [0.48, 5.62, 0.943], [7.95, 6.548, 9.589], [5.495, 2.725, 1.544], [1.936, 7.605, 2.042], [7.019, 1.618, 3.413], [0.25, 8.443, 7.332], [6.737, 0.379, 1.053], [3.168, 3.732, 1.244], [8.508, 10.207, 2.962], [9.068, 4.485, 2.675], [9.527, 4.365, 9.789], [2.182, 0.297, 4.7], [3.398, 8.53, 0.058], [0.327, 9.843, 9.515], [4.017, 3.371, 9.278], [1.848, 7.307, 9.243], [10.512, 6.571, 3.268], [7.493, 8.731, 0.124], [3.955, 7.119, 7.974], [8.54, 0.719, 5.442], [3.547, 5.783, 10.368], [1.536, 4.029, 9.829], [1.053, 0.245, 7.16], [3.421, 8.308, 5.683], [9.198, 10.364, 0.646], [3.717, 10.655, 6.858], [3.581, 1.771, 3.043], [5.331, 6.699, 3.535], [9.607, 2.426, 7.408], [1.257, 9.957, 1.137], [7.935, 6.741, 3.53], [3.949, 5.707, 5.622], [7.538, 2.99, 5.946], [8.074, 2.571, 1.217], [4.694, 10.434, 4.508]], "Si": [[10.562, 9.533, 0.381], [3.326, 6.922, 6.512], [7.712, 9.754, 1.505], [0.475, 6.978, 1.813], [8.43, 0.871, 3.85], [3.637, 7.247, 9.631], [4.156, 3.124, 2.371], [9.359, 3.006, 2.138], [6.751, 1.795, 1.83], [3.189, 4.211, 10.318], [2.331, 0.723, 6.287], [6.626, 7.206, 2.701], [4.516, 9.542, 5.876], [7.787, 4.57, 5.999], [8.906, 5.545, 8.794], [8.312, 1.715, 6.743], [0.914, 7.128, 7.972], [6.802, 7.262, 10.551], [0.23, 4.322, 0.077], [2.549, 8.974, 1.36], [9.174, 5.753, 3.673], [0.001, 9.933, 7.914], [3.426, 0.259, 3.624], [5.065, 5.419, 4.482]], "Sr": [[4.918, 2.426, 7.371], [6.979, 9.529, 8.329], [0.9, 3.78, 7.16], [8.962, 1.61, 9.662]]}}, "run_times": ["a learned potential's quench at 7 K/ps in LAMMPS, 4 melts to a run, 4 runs (398 to 400 atoms): 2,591 to 3,903 s each on 4 vCPUs (AMD EPYC, Intel Xeon).", "a learned potential's quench of 6 small cells in LAMMPS (80 atoms): 190 s on 4 vCPUs (AMD EPYC).", "r²SCAN relaxation, 6 runs (80 atoms): 26 to 100 s each on 16 vCPUs (AMD EPYC, Intel Xeon).", "r²SCAN single point, 6 runs (80 atoms): 7 to 19 s each on 16 vCPUs (Intel Xeon).", "HSE06 single point, 6 runs (80 atoms): 23 to 45 s each on 16 vCPUs (Intel Xeon)."]}